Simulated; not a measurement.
{"property": "nucleation of a metal on a surface: a small cluster, flat against heaped", "metal": "Co", "atoms": 3, "substrate": "β-Si₃N₄(10-10) with 4.5 NH₂ and 4.5 NH per nm²", "series": ["Co clusters on β-Si₃N₄(10-10) with 4.5 NH₂ and 4.5 NH per nm², by the number of atoms", "Clusters of 3 atoms on β-Si₃N₄(10-10) with 4.5 NH₂ and 4.5 NH per nm², by the metal", "Clusters of 3 Co atoms, by the substrate"], "slab": "The slab was cut from the bulk crystal, with six planes of Si. Its lowest layers are held at the bulk's places, and their cut bonds are capped with H. Its top was annealed with the learned potential PET-MAD-S 1.6, and r²SCAN+rVV10 then chose among several forms. Its cell has 120 atoms.", "method": "Plane-wave PAW DFT, with a dipole correction, a 2×2 k-mesh and 0.03 eV of Gaussian smearing, from which the energies are extrapolated to none. r²SCAN+rVV10 (cutoff 510 eV) chose the structures. PBEsol (510 eV) and rev-vdW-DF2 (510 eV) relaxed those again wherever they give a value, with no wider search. All are on r²SCAN+rVV10's lattice. In the DFT code each final energy had a search for lower electronic states with collinear spins, which doesn't try every magnetic order. There is no spin–orbit, zero-point or thermal term, and no vibrations were calculated. The free atom is in each method's lowest state, which needn't be the real atom's.", "search": "The learned potentials PET-MAD-S v1.6.0 and PET-OMat-S v1.0.0 (with D3) and a third one relaxed 410 random, grown and altered starts, and any that split or came within 4.3 Å of its periodic image was dropped. r²SCAN+rVV10 at 450 eV on a 1×1 k-mesh shifted off Γ began to relax 18 of their low structures, and went on with 7, of which 3 had the full settings. A potential also chose some of the relaxations' steps, but every structure here ends on DFT's own forces (at most 0.06 eV/Å, or 0.08 in the other relaxed methods).", "definitions": "A cluster is heaped if an atom sits on top of others, or stands over 1.2 Å above one and clearly further from the slab, so an upright one counts. Any other is called flat, and can be tilted, puckered or even three-dimensional. Either may be a saddle. One under which a bond of the slab has parted counts apart, as reacted. Reactions, alloying and defects weren't searched for. But for their difference, the energies are of the lower of flat and heaped, and a positive binding is a gain.", "known_errors": "This method missed our own marks against measurements. In r²SCAN+rVV10, dimers' binding on metals had a median error of 47% (0.09 eV; always guessing the measured median gives 34%), too strong in 6 of 14, with the right sign in 10 of 11 changes over 0.1 eV. Lone atoms' binding, nearly all on metals, had a median error of 26% (0.53 eV; always guessing the measured median gives 15%), too strong in 21 of 26, with the right sign in 48 of 62 changes over 0.1 eV. Whether the flat cluster of six is the lower gave the observed wetting in 50 of 59 pairs, and wrongly said 'wets' in 9 and 'does not wet' in 0, while guessing that metals alone are wetted gets 50. No nitride, silica or passivated face was among these. A search of twice the effort from another seed, on 25 random pairs of this sort, ended over 0.1 eV lower for 8 of 129 structures and as much higher for 1 (by at most 1.2 eV, or 11% of that one's binding against free atoms). It found 6 forms that the first hadn't, and missed 3. With a denser mesh (and a metal one layer thicker) or a wider sheet, the binding per atom of 12 clusters of four against free atoms moved by at most 0.09 eV (2%). Heaped less flat moved by at most 0.11 eV (10% of its mean size), but for one case whose new search missed the lowest heap, by 2.0 eV.", "doubts": ["Some of these results are doubtful; see the notes after them."], "note": "Its flat form's atoms differ in height by 1.2 Å, so that form isn't a level layer.", "energies_eV": {"heaped less flat, for the whole cluster (positive if flat is lower)": {"r²SCAN+rVV10": 0.34, "PBEsol": 0.19, "rev-vdW-DF2": 0.1}, "binding per atom, against lone adatoms": {"r²SCAN+rVV10": 1.05, "PBEsol": 1.92, "rev-vdW-DF2": 1.48}, "binding of the last atom, against a lone adatom": {"r²SCAN+rVV10": 1.75, "PBEsol": 3.16, "rev-vdW-DF2": 2.28}, "energy per atom over the bulk metal": {"r²SCAN+rVV10": 2.46, "PBEsol": 2.62, "rev-vdW-DF2": 2.52}, "binding per atom, against free atoms": {"r²SCAN+rVV10": 2.43, "PBEsol": 3.2, "rev-vdW-DF2": 2.65}}, "agreement_on_the_sign": {"heaped less flat, for the whole cluster (positive if flat is lower)": "all 3 methods agree", "binding per atom, against lone adatoms": "all 3 methods agree"}, "structures_in_r²SCAN+rVV10": {"surface_cell_ang": [[11.56, 0.0], [-1.57, 11.45]], "flat": {"shape": "planar", "raised_atoms": 0, "distances_between_neighbours_ang": [2.26, 2.28, 2.42], "each_atom's_nearest_in_the_slab_ang": ["N 2.19, N 2.25, N 2.30", "N 2.03, N 2.12, Si 2.25", "N 2.01"], "heights_over_the_clean_slab's_highest_atom_but_H_ang": [-0.87, 0.38, 0.3], "largest_move_of_a_slab_atom_but_H_ang": 1.32, "bader_charge_e": 0.33, "atoms'_Hirshfeld_moments_muB": [1.8, 1.6, 1.7], "moment_of_the_cell_muB": 5.0, "highest_filled_and_lowest_empty_level_on_the_mesh_from_the_vacuum_eV": [-2.33, -1.47], "binding_within_the_cluster_lifted_off_and_frozen_eV": 4.37, "binding_of_that_frozen_cluster_to_the_slab_eV": 2.93, "distance_to_its_periodic_image_ang": 9.7, "atoms_from_its_middle_ang": ["Co -0.81 -0.74 -0.81", "Co -0.30 1.27 0.45", "Co 1.11 -0.52 0.36"], "nearest_slab_atoms_ang": ["N 3.10 -0.64 0.11", "N -1.23 3.03 0.11", "N 1.55 2.29 0.25", "N 0.10 0.27 -2.53", "Si 1.07 1.38 -1.34", "N -2.62 -0.63 -2.15", "N -0.45 -2.55 -2.17", "H -0.71 3.74 0.61", "Si -1.57 0.59 -2.85", "H 0.03 -3.07 -1.44", "Si 0.62 -1.33 -2.84", "H 3.59 0.14 0.56", "H -3.27 -0.16 -1.51", "H 3.58 -1.49 0.43", "H -2.21 3.18 0.38", "H 2.28 1.95 0.87", "H 1.57 3.31 0.23", "Si 3.25 -0.51 -1.66", "Si -1.10 3.26 -1.65", "N 0.51 2.94 -2.09", "N 2.25 -1.71 -2.38", "N 2.71 1.05 -2.05"]}, "heaped": {"shape": "planar", "raised_atoms": 1, "distances_between_neighbours_ang": [2.21, 2.33, 2.4], "each_atom's_nearest_in_the_slab_ang": ["N 2.15, N 2.16, H 2.27, N 2.37, H 2.41", "N 2.06, N 2.11", "H 3.33"], "heights_over_the_clean_slab's_highest_atom_but_H_ang": [-0.85, 0.38, 1.35], "largest_move_of_a_slab_atom_but_H_ang": 0.33, "bader_charge_e": 0.06, "atoms'_Hirshfeld_moments_muB": [1.6, 1.7, 1.9], "moment_of_the_cell_muB": 5.0, "highest_filled_and_lowest_empty_level_on_the_mesh_from_the_vacuum_eV": [-2.25, -1.57], "binding_within_the_cluster_lifted_off_and_frozen_eV": 4.37, "binding_of_that_frozen_cluster_to_the_slab_eV": 2.59, "distance_to_its_periodic_image_ang": 9.5, "atoms_from_its_middle_ang": ["Co -0.04 -0.67 -1.14", "Co 0.06 1.39 0.08", "Co -0.02 -0.72 1.06"], "nearest_slab_atoms_ang": ["N -0.22 3.41 -0.26", "N 2.10 1.82 -0.23", "N -1.61 -0.26 -2.55", "N 0.61 -2.18 -2.54", "H -2.12 0.05 -1.73", "N 1.13 0.62 -2.75", "H 1.08 -2.70 -1.81", "H 0.47 3.92 0.28", "H 2.64 1.09 0.21", "Si -0.55 0.97 -3.15", "H -1.13 3.78 0.03", "Si 1.67 -0.97 -3.21", "H 2.42 2.71 0.13", "Si 2.16 1.80 -1.98", "Si -0.05 3.68 -2.00", "N -1.11 2.56 -2.76"]}}, "lone_adatom": {"binding_against_the_free_atom_eV": {"r²SCAN+rVV10": 1.38, "PBEsol": 1.28, "rev-vdW-DF2": 1.17}, "in_r²SCAN+rVV10": {"each_atom's_nearest_in_the_slab_ang": ["N 2.03"], "heights_over_the_clean_slab's_highest_atom_but_H_ang": [0.7], "largest_move_of_a_slab_atom_but_H_ang": 0.32, "bader_charge_e": -0.03, "atoms'_Hirshfeld_moments_muB": [2.8], "moment_of_the_cell_muB": 3.0, "highest_filled_and_lowest_empty_level_on_the_mesh_from_the_vacuum_eV": [-3.72, -1.8]}}, "free_atom's_unpaired_electrons": {"r²SCAN+rVV10": 3.0, "PBEsol": 3.0, "rev-vdW-DF2": 3.0, "HSE06+D3(BJ)": 3.0}, "bulk_metal_cohesive_energy_eV": {"r²SCAN+rVV10": 4.89, "PBEsol": 5.82, "rev-vdW-DF2": 5.17}, "fcc_Co_over_the_hcp_that_is_the_reference_eV": {"r²SCAN+rVV10": -0.04, "PBEsol": 0.02, "rev-vdW-DF2": 0.02}, "clean_slab_in_r²SCAN+rVV10": {"band_edges_from_the_vacuum_on_a_2x2_mesh_through_Gamma_eV": [-4.8, -0.71]}, "other_runs": "Those of the lone adatom, the clean slab and the other references are in this pair's record of two atoms, and each smaller cluster's in its own.", "notes_on_the_results": {"doubts": ["Under the lone adatom, a slab atom over 4.5 Å away moved by 1.2 Å, so its energy may include a change of the surface itself.", "Under the flat cluster of 2, a slab atom over 4.5 Å away moved by 1.1 Å, so its energy may include a change of the surface itself.", "An atom of the heaped cluster of 2 lies 0.7 Å below the slab's highest atom but H, and so in the surface or a hollow of it.", "Under the flat cluster, a slab atom over 4.5 Å away moved by 1.1 Å, so its energy may include a change of the surface itself.", "An atom of the flat cluster lies 0.9 Å below the slab's highest atom but H, and so in the surface or a hollow of it.", "An atom of the heaped cluster lies 0.8 Å below the slab's highest atom but H, and so in the surface or a hollow of it."]}, "run_times": ["relaxations with a learned potential, and not DFT, 4 runs (123 atoms): 1 to 13 s each on one shared H100.", "search for a cluster's structures on the learned potential PET-MAD-S v1.6.0 (123 atoms): 1,413 s on 8 vCPUs (AMD EPYC).", "search for a cluster's structures on the learned potential PET-OMat-S v1.0.0 (123 atoms): 1,007 s on 8 vCPUs (AMD EPYC).", "r²SCAN+rVV10 points of a first look at a cluster, in the DFT code, 9 runs (123 atoms): 230 to 562 s each on 8 vCPUs (AMD EPYC 9755, Intel Xeon).", "r²SCAN+rVV10 points of a first look at a cluster (first steps chosen on PET-MAD-S v1.6.0, corrected to them), in the DFT code, 4 runs (123 atoms): 142 to 441 s each on 8 vCPUs (AMD EPYC 9755, Intel Xeon).", "r²SCAN+rVV10 points of a first look at a cluster (first steps chosen on PET-OMat-S v1.0.0, corrected to them), in the DFT code, 5 runs (123 atoms): 231 to 612 s each on 8 vCPUs (AMD EPYC, AMD EPYC 9755, Intel Xeon).", "r²SCAN+rVV10 points that relax a cluster (first steps chosen on PET-MAD-S v1.6.0, corrected to them), in the DFT code, 2 runs (123 atoms): 501 to 525 s each on 8 vCPUs (Intel Xeon).", "r²SCAN+rVV10 points that relax a cluster (first steps chosen on PET-OMat-S v1.0.0, corrected to them), in the DFT code, 3 runs (123 atoms): 549 to 1,070 s each on 8 vCPUs (AMD EPYC 9755, Intel Xeon).", "r²SCAN+rVV10 points that relax a cluster, in the DFT code, 2 runs (123 atoms): 464 to 602 s each on 8 vCPUs (AMD EPYC, Intel Xeon).", "r²SCAN+rVV10 points that relax a cluster, with the search for lower states (first steps chosen on PET-MAD-S v1.6.0, corrected to them), in the DFT code, 2 runs (123 atoms): 942 to 992 s each on 16 vCPUs (AMD EPYC 9755, Intel Xeon).", "r²SCAN+rVV10 points that relax a cluster, with the search for lower states (first steps chosen on PET-OMat-S v1.0.0, corrected to them), in the DFT code (123 atoms): 886 s on 16 vCPUs (AMD EPYC).", "PBEsol points that relax a cluster, with the search for lower states (first steps chosen on PET-MAD-S v1.6.0, corrected to them), in the DFT code, 2 runs (123 atoms): 929 to 2,196 s each on 16 vCPUs (Intel Xeon).", "rev-vdW-DF2 points that relax a cluster, with the search for lower states (first steps chosen on PET-MAD-S v1.6.0, corrected to them), in the DFT code, 2 runs (123 atoms): 601 to 692 s each on 16 vCPUs (AMD EPYC, Intel Xeon 6975P-C).", "r²SCAN+rVV10 single points of a cluster lifted off its slab, with the search for lower states, in the DFT code, 2 runs (3 atoms): 389 to 459 s each on 8 vCPUs (AMD EPYC 9755)."]}